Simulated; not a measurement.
{"property": "migration barrier, by several methods", "host": "C", "host_structure": "diamond-cubic", "defect": "interstitial Ga", "charge": 1, "unpaired_electrons": 0, "definition": "The highest point of the lowest path that was found on which the guest can travel without end in at least one direction, counted from the defect's lowest form (a form is a relaxed local minimum), at a fixed charge and spin. As for diffusion in equilibrium, the path needn't pass through that form, though a guest that starts there has to get out of it first. The guest may take a host atom's site while that atom stays beside it (within 3.3 Å for the lowest form, unless the path has a lower one, and about 4.7 Å on the way, or 0.3 Å more in the larger cell). It leaves out the energy to form the defect, and any trapping at others. That path is r²SCAN's, for travel along [0 1 1]. A rough first look in r²SCAN tried the charges +3 and +1. This one was taken as the lowest of those over part of the gap. It needn't be the stable one at a given Fermi level.", "in_every_method": "The structures are r²SCAN's, in fixed supercells on the host's r²SCAN lattice, and the other methods' values are at those. A method shares the doubts of those that it builds on. There is no zero-point, thermal or spin–orbit term, and the two functionals have no added dispersion term. The values are for supercells with no spin polarisation, and a state with opposite moments on two parts of the defect can be lower. A charged cell has a uniform background, and no correction, which would nearly cancel in a barrier.", "check_against_measurements": "The measured barriers were of guests and vacancies, mostly in silicon, all under 2.1 eV, and none of a halogen. RPA+ and CCSD(T) came no nearer than r²SCAN. The search can miss a lower form or path, which no later method would mend, and a measured barrier can include trapping or be along a harder direction.", "methods": [{"method": "r²SCAN", "program": "dft", "how": "Plane-wave PAW DFT, on the host's r²SCAN lattice, with the supercell fixed and all atoms free. Forms were relaxed from many starts and joined by climbing-image elastic bands, in r²SCAN at 420 eV, in 128 sites with one mean-value k-point. The search then went on from its low forms and hops in 432 sites with the Γ point. In all it took 192 relaxations and 221 bands in r²SCAN. r²SCAN's barrier is from single points on the deciding structures, at 520 eV with one mean-value k-point. Those runs were made earlier, and aren't among the times below.", "known_error": "It missed 20 measured barriers in covalent semiconductors by 0.11 eV on average (at worst 0.75 too low).", "barrier_eV": 3.51}, {"method": "HSE06", "program": "dft", "how": "r²SCAN's value, plus the change from r²SCAN to HSE06 in self-consistent single points, in 128 sites at 520 eV with one mean-value k-point.", "known_error": "It missed 20 measured barriers in covalent semiconductors by 0.14 eV on average (at worst 0.76 too low).", "doubts": ["Some of these results are doubtful; see the notes after them."], "barrier_eV": 3.53, "notes_on_the_results": {"doubts": ["In earlier runs, with structures that HSE06 relaxed itself, its barrier was 3.43 eV, so r²SCAN's may not suit this or the later methods."]}}, {"method": "RPA+ on r²SCAN's orbitals", "program": "dft", "how": "r²SCAN's value, plus the change from r²SCAN to exact exchange with random-phase correlation and a local short-range correction, evaluated once on r²SCAN's orbitals. That is for the whole cell of 128 sites at 500 eV, without the cores' correlation, at the one k-point (½, ½, 0).", "known_error": "It missed 19 measured barriers in covalent semiconductors by 0.11 eV on average (at worst 0.78 too low). Another k-point moved its change by up to 0.24 eV in a test with a small gap, and by 0.03 or less in four others.", "barrier_eV": 3.29, "each_run_with_its_scf": ["18.3 minutes on 32 vCPUs, with 24 GiB", "18.8 minutes on 32 vCPUs, with 24 GiB"]}, {"method": "RPA+ on HSE06's orbitals", "program": "dft", "how": "HSE06's value, plus the change from HSE06 to exact exchange with random-phase correlation and a local short-range correction, evaluated once on HSE06's orbitals. That is for the whole cell of 128 sites at 500 eV, without the cores' correlation, at the one k-point (½, ½, 0).", "known_error": "It missed 20 measured barriers in covalent semiconductors by 0.11 eV on average (at worst 0.77 too low). Other k-points moved its change by up to 0.05 eV in five hops in Si and Ge.", "barrier_eV": 3.34, "each_run_with_its_scf": ["19.4 minutes on 32 vCPUs, with 30 GiB", "21.3 minutes on 32 vCPUs, with 30 GiB"]}, {"method": "CCSD(T) embedded in RPA+", "program": "dft", "how": "The value in RPA+ on HSE06's orbitals, plus the change when coupled cluster with singles, doubles and perturbative triples replaces it for 80 electrons on and around 1 Ga and 11 C, in the same cell and at the same k-point. It keeps about 8 to 11 virtual natural orbitals for each occupied one, with an MP2 correction for more. The rest of the crystal stays in RPA+.", "known_error": "It missed 20 measured barriers in covalent semiconductors by 0.11 eV on average (at worst 0.73 too low). A larger region or more virtual orbitals moved it by up to 0.03 eV in five simple closed-shell hops.", "doubts": ["Some of these results are doubtful; see the notes after them."], "barrier_eV": 3.42, "each_run_with_its_scf_and_rpa": ["81.8 minutes on 60 vCPUs, with 44 GiB", "94.2 minutes on 60 vCPUs, with 44 GiB"], "notes_on_the_results": {"doubts": ["The program warned of embedding_orbital_count_uncertain, as given below."]}}], "warnings_in_those_runs": {"correlation_precision": "With these settings, the correlated method runs partly below double precision.", "embedding_orbital_count_uncertain": "The ccsd_t region doesn't have a well-defined number of occupied orbitals, so its energy can jump between runs."}, "structures": {"about": "r²SCAN's places in the smaller cell, in Å, of the atoms near the change, at the minimum and then at the saddle, where like atoms are paired by nearness. The saddle needn't lie beside the minimum, so the arrows needn't show a single hop, and an atom's periodic image may be nearer to the guest than the place that is shown. A star marks CCSD(T)'s region.", "unit_cell_ang": [[3.56, 0.0, 0.0], [0.0, 3.56, 0.0], [0.0, 0.0, 3.56]], "supercell_ang": [[0.0, 7.12, 7.12], [7.12, 0.0, 7.12], [7.12, 7.12, 0.0]], "atoms": ["Ga* 0.00 0.00 0.00 → 0.76 -0.58 -0.79", "C* -1.48 -0.45 1.49 → -0.39 -0.08 0.39", "C* -1.87 0.73 1.86 → -1.78 0.06 1.78", "C* -0.98 1.27 0.97 → -0.93 1.07 0.93", "C* -0.71 -1.01 2.58 → -0.86 -0.86 2.66", "C* -2.59 -1.00 0.71 → -2.66 -0.86 0.86", "C* 1.10 -1.00 0.96 → 0.70 -0.77 1.09", "C* -0.96 -1.00 -1.11 → -1.10 -0.77 -0.70", "C* 1.04 1.06 -1.04 → 1.16 1.10 -1.17", "C* 0.06 -1.77 -1.89 → 0.20 -1.85 -2.01", "C* 1.89 -1.77 -0.06 → 1.99 -1.84 -0.21", "C* 1.85 0.06 -1.85 → 2.03 0.12 -2.02", "C 0.96 -0.85 -2.75 → 1.05 -0.87 -2.88", "C 2.74 -0.84 -0.97 → 2.87 -0.86 -1.05", "C 0.97 -2.64 -0.97 → 1.04 -2.73 -1.04", "C 0.18 -1.88 1.74 → 0.02 -1.80 1.80", "C -1.74 -1.87 -0.17 → -1.80 -1.81 -0.02", "C -2.76 1.12 2.74 → -2.62 0.95 2.61", "C 0.11 1.93 1.75 → 0.06 1.86 1.73", "C -1.70 -1.77 3.48 → -1.71 -1.75 3.50", "C -1.76 1.93 -0.11 → -1.73 1.87 -0.06", "C -3.48 -1.77 1.70 → -3.50 -1.75 1.71", "C -0.79 -2.70 0.79 → -0.84 -2.66 0.83", "C 0.08 0.03 3.46 → 0.06 0.05 3.51", "C 1.89 0.01 1.73 → 1.80 0.06 1.74", "C -1.74 0.01 -1.90 → -1.74 0.06 -1.80", "C -3.47 0.03 -0.08 → -3.51 0.05 -0.06", "C 1.87 1.85 -0.09 → 1.89 1.84 -0.12", "C 0.08 1.85 -1.88 → 0.12 1.84 -1.90", "C -2.59 -2.66 2.59 → -2.60 -2.64 2.59", "C 0.97 0.93 2.59 → 0.95 0.96 2.62", "C -2.59 0.93 -0.98 → -2.62 0.96 -0.95", "C -0.82 0.92 -2.75 → -0.79 0.91 -2.72", "C -3.51 0.06 3.50 → -3.45 0.05 3.45", "C 2.75 0.92 0.81 → 2.72 0.91 0.79", "C 0.08 0.04 -3.64 → 0.09 0.04 -3.66", "C 0.98 2.74 0.81 → 0.96 2.71 0.79", "C -0.81 2.75 -0.99 → -0.80 2.71 -0.97", "C 3.64 0.04 -0.08 → 3.66 0.04 -0.09", "C -2.58 -0.84 4.35 → -2.57 -0.85 4.35", "C 0.09 -3.55 -0.09 → 0.08 -3.52 -0.09", "C -4.36 -0.84 2.58 → -4.36 -0.85 2.57", "C -1.70 -3.55 1.69 → -1.71 -3.55 1.71", "C -1.70 1.92 3.55 → -1.70 1.84 3.49", "C -3.56 1.92 1.70 → -3.49 1.84 1.70", "C -0.81 -2.64 -2.77 → -0.81 -2.62 -2.77", "C -0.82 0.93 4.36 → -0.82 0.94 4.38", "C 2.76 -2.64 0.80 → 2.76 -2.62 0.80", "C -4.37 0.93 0.82 → -4.38 0.94 0.81"]}, "run_times": ["r²SCAN single point, in the DFT code, 2 runs (129 atoms): 10 s each on 16 vCPUs (AMD EPYC).", "HSE06 single point, in the DFT code, 2 runs (129 atoms): 30 to 33 s each on 16 vCPUs (AMD EPYC).", "RPA+ single point on r²SCAN's orbitals, in the DFT code, 2 runs (129 atoms): 1,101 to 1,131 s each on 32 vCPUs (AMD EPYC).", "RPA+ single point on HSE06's orbitals, in the DFT code, 2 runs (129 atoms): 1,167 to 1,279 s each on 32 vCPUs (AMD EPYC).", "CCSD(T) within RPA+ single point on HSE06's orbitals, in the DFT code, 2 runs (129 atoms): 4,909 to 5,653 s each on 60 vCPUs (Intel Xeon)."]}